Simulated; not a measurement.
{"material": "Im-3m Nb(110) on Pnma LaInO₃(100)", "family": "metals on semiconductors and insulators", "design": {"substrate": "LaInO3", "film": "Nb", "fit": 1}, "method": "One abrupt interface between two stoichiometric slabs in vacuum, at 0 K, with the film strained to the substrate. Indices are on the axes of each space group's standard setting. Each crystal was relaxed beforehand in r²SCAN+rVV10 in VASP. The learned potential PET-MAD ranked its faces and endings, and with D3 chose the arrangement, and but for magnetic metals and some other magnets set the film's thinning and inner displacements and each slab's far face, which DFT holds as they are. r²SCAN+rVV10 in our DFT code (PAW, 480 eV, dipole correction) relaxed up to 6 Å on each side of the interface, and the same atoms of each slab alone, for up to three pairs of endings. The values are those of the pair with the highest work of separation less the cost of its two cuts, which is the potential's less what the bare slabs gain in DFT. Band edges are those of the unstrained bulk crystals in HSE06, plus any spin–orbit shift from r²SCAN in VASP, lined up by the atoms' potentials in each slab's middle, and followed to the interface along any field there.", "check_against_measurements": {"summary": "The barriers were compared with published measurements on 249 pairs, whatever face was measured and with a pair's two barriers related by its measured gap, and were 0.45 eV off for electrons and 0.53 for holes (root mean square), with the largest misses on wide gaps. Their differences between two substrates under one metal beat predicting none, though for electrons only narrowly without the gaps of over 5 eV, but those between two metals on one substrate didn't: they were 0.44 eV off against 0.38, though 70% of those measured at 0.2 eV or more had the right sign. The works were compared with those of 62 pairs, mostly from liquid drops on ceramics or glass and then raised by 28% (the median by which the solid metals' calculated surface energies exceed their liquids' measured surface tensions), and were 0.76 J/m² too high on average, most of all on nitrides, SiC and diamond, and their differences were worse than predicting none (1.04 against 0.54 J/m²). The dipole is unchecked. Where two metals' barriers were calculated to differ by 0.65 eV or more, the measured difference was typically a third of that, so a ranking of metals is the calculation's, and may not hold in real contacts. The 25 electron barriers that were calculated at 0.6 eV or less, with 1.5 eV or more for holes, were 0.5 eV too low on average. About a fifth of the library was added after this comparison: most of its magnets, ordered alloys and semimetals, every crystal of over 24 atoms, and those with Pr, Nd or a noble gas. Eleven electron barriers with those metals, seven of them Cr's, were then 0.77 eV off, or 0.43 without Cr on BN, which was 2.2 eV too low. Three more were stopped unfinished.", "properties": {"electron barrier": {"bar": "missed, with an error in a change of substrate of 0.63 eV, against a bar of 0.40 and 1.31 for predicting no change", "least_change_taken_as_resolved": "0.65 eV"}, "hole barrier": {"bar": "missed, with an error in a change of substrate of 0.80 eV, against a bar of 0.40 and 1.71 for predicting no change", "least_change_taken_as_resolved": "0.8 eV"}}, "failed": {"a barrier's change between two metals on one substrate": "an error of 0.44 eV, against a bar of 0.40 and 0.38 for predicting no change", "work of separation": "an error in a change of 1.04 J/m², against a bar of 0.45 and 0.54 for predicting no change"}}, "known_limit": "Against measurements of liquid metals on crystals with a gap, this method's works of separation did worse than predicting no change. They are those of ideal, clean faces, and can be many times the measured ones, above all on diamond, SiC and nitrides.", "warnings": ["Nothing tests how far the two crystals would react in time, or whether this interface could be grown. Other faces, endings or oxygen contents can give very different values."], "caution": "Some of these results are doubtful; see the notes after them.", "substrate": {"formula": "LaInO3", "space_group": "Pnma", "lattice_lengths_A": [5.941, 8.227, 5.723], "face": "(100)", "cells_in_the_ending": 1, "outer_planes_before_relaxing": "O₂, LaO at 0.9 Å, In₂O at 1.3 Å, La at 1.5 Å", "on_the_relaxed_bare_face": "each element's outermost atom lies at a depth of 0.0 Å for O, 0.7 Å for La and 0.9 Å for In", "hse06_gap_eV": 4.35, "r2scan_rvv10_gap_without_spin_orbit_coupling_eV": 3.51, "spin_orbit_coupling_included": true, "bare_ionisation_energy_eV": 6.87, "bare_electron_affinity_eV": 2.52}, "film": {"formula": "Nb", "space_group": "Im-3m", "lattice_lengths_A": [3.294, 3.294, 3.294], "face": "(110)", "cells_in_the_ending": 1, "outer_planes_before_relaxing": "Nb, Nb at 2.3 Å", "note": "The lattice lengths are the unstrained crystal's, and the bare levels the strained film's.", "bare_work_function_eV": 4.66}, "fit": "6 cells of Nb(110) on 1 of LaInO₃(100), with [1-1-1] along [001], in 47.1 Å² and 100 atoms; the film is strained by +1.9% and +0.3% in the plane and −1.7% along its normal", "values": {"electron_barrier_eV": 0.2, "hole_barrier_eV": 4.15, "work_of_separation_J_per_m2": 3.11, "shortest_distance_across_A": 2.11, "interface_dipole_eV": 1.94}, "standard_errors": {"electron_barrier_eV": 0.06, "hole_barrier_eV": 0.06, "interface_dipole_eV": 0.06}, "definitions": {"electron_barrier_eV": "The substrate's conduction edge less the Fermi level.", "hole_barrier_eV": "The Fermi level less the substrate's valence edge.", "work_of_separation_J_per_m2": "The energy to part the interface into two relaxed slabs, with the film still strained.", "shortest_distance_across_A": "The shortest distance between an atom of the substrate and one of the film.", "interface_dipole_eV": "How far joining raises the film's levels against the substrate's, from where a common vacuum level puts them.", "standard_errors": "Rough allowances for tied endings, a field in a slab, charge in r²SCAN's bands or a semimetal's gap on the k-mesh. They aren't statistical, and leave out the method's own error."}, "search": ["the learned potential PET-MAD, with D3's dispersion, relaxed 32 placings, and has a work of separation of 3.18 J/m² for this one", "LaInO₃ ends, before relaxing and in one cell of its face, in O₂, LaO at 0.9 Å, In₂O at 1.3 Å, La at 1.5 Å"], "other_endings": [], "bonding": "shortest distance across 2.11 Å (Nb–O, the film's atom first); contacts within 1.17 times their covalent radii and 0.7 Å of both atoms' shortest: Nb–O 19.1 per nm² at 2.11–2.22 Å, Nb–In 2.1 per nm² at 2.80 Å", "structure": {"cell_A": [[5.723, 0.0, 0.0], [0.0, 8.227, 0.0], [0.0, 0.0, 44.8]], "symbols": "O O La O In In O La O O O O La O In In O La O O O O La O In In O La O O O O La O In In O La O O O O La O In In O La O O O O La O In In O La O O O O La O In In O La O O Nb Nb Nb Nb Nb Nb Nb Nb Nb Nb Nb Nb Nb Nb Nb Nb Nb Nb Nb Nb Nb Nb Nb Nb Nb Nb Nb Nb Nb Nb", "substrate_atoms": 70, "positions_from_the_learned_potential_A": [[3.78, 3.97, 7.07], [3.78, 0.14, 7.07], [3.01, 6.17, 7.73], [0.65, 2.06, 7.67], [5.64, 0.11, 8.02], [5.64, 4.0, 8.01], [5.31, 6.17, 8.11], [2.93, 2.06, 8.14], [1.69, 4.6, 9.08], [1.69, 7.74, 9.08], [4.66, 3.68, 9.86], [4.66, 0.43, 9.87], [0.12, 6.17, 10.56], [2.22, 2.06, 10.6], [2.84, 0.02, 10.9], [2.84, 4.09, 10.9], [3.46, 6.17, 11.07], [5.64, 2.06, 11.28], [1.12, 4.61, 12.1], [1.12, 7.73, 12.1], [3.98, 3.62, 12.71], [3.98, 0.5, 12.71], [2.77, 6.17, 13.57], [0.65, 2.06, 13.62], [0.0, 0.0, 13.89], [0.0, 4.11, 13.89], [5.07, 6.17, 14.16], [2.95, 2.06, 14.21], [1.74, 4.61, 15.07], [1.74, 7.73, 15.07], [4.6, 3.62, 15.68], [4.6, 0.5, 15.68], [0.09, 6.17, 16.54], [2.21, 2.06, 16.59], [2.86, 0.0, 16.86], [2.86, 4.11, 16.86], [3.52, 6.17, 17.13], [5.63, 2.06, 17.18], [1.12, 4.61, 18.04], [1.12, 7.73, 18.04], [3.98, 3.62, 18.65], [3.98, 0.5, 18.65], [2.77, 6.17, 19.51], [0.65, 2.06, 19.56], [0.0, 0.0, 19.83], [0.0, 4.11, 19.83], [5.07, 6.17, 20.1], [2.95, 2.06, 20.15], [1.74, 4.61, 21.01], [1.74, 7.73, 21.01], [4.59, 3.65, 21.58], [4.59, 0.51, 21.61], [0.13, 6.14, 22.54], [2.33, 2.05, 22.74], [2.87, 8.17, 22.78], [2.9, 4.18, 22.74], [3.56, 6.19, 23.01], [5.64, 2.12, 23.01], [1.25, 4.59, 24.04], [1.18, 7.62, 24.16], [4.11, 3.83, 24.53], [3.97, 0.3, 24.61], [2.74, 6.08, 25.41], [0.52, 2.02, 25.2], [5.63, 0.12, 25.97], [5.64, 3.81, 26.23], [4.11, 6.35, 27.38], [2.77, 2.15, 25.47], [1.4, 6.31, 27.42], [2.5, 0.82, 27.44], [3.61, 1.79, 37.73], [2.65, 3.16, 35.53], [3.61, 1.79, 33.22], [2.65, 3.16, 30.93], [3.74, 1.84, 28.77], [4.56, 4.53, 37.73], [3.61, 5.91, 35.53], [4.56, 4.53, 33.22], [3.59, 5.9, 30.95], [4.37, 4.61, 28.62], [5.52, 7.28, 37.73], [4.56, 0.42, 35.53], [5.51, 7.28, 33.22], [4.56, 0.43, 30.93], [5.61, 7.22, 28.62], [0.75, 1.79, 37.73], [5.52, 3.16, 35.53], [0.74, 1.79, 33.22], [5.53, 3.17, 30.92], [0.87, 1.67, 28.59], [1.7, 4.53, 37.73], [0.75, 5.91, 35.53], [1.7, 4.53, 33.22], [0.74, 5.89, 30.93], [1.55, 4.55, 28.59], [2.66, 7.28, 37.73], [1.7, 0.42, 35.53], [2.65, 7.28, 33.22], [1.68, 0.44, 30.94], [2.73, 7.33, 28.69]], "relaxed_positions_A": [[3.78, 3.97, 7.07], [3.78, 0.14, 7.07], [3.01, 6.17, 7.73], [0.65, 2.06, 7.67], [5.64, 0.11, 8.02], [5.64, 4.0, 8.01], [5.31, 6.17, 8.11], [2.93, 2.06, 8.14], [1.69, 4.6, 9.08], [1.69, 7.74, 9.08], [4.66, 3.68, 9.86], [4.66, 0.43, 9.87], [0.12, 6.17, 10.56], [2.22, 2.06, 10.6], [2.84, 0.02, 10.9], [2.84, 4.09, 10.9], [3.46, 6.17, 11.07], [5.64, 2.06, 11.28], [1.12, 4.61, 12.1], [1.12, 7.73, 12.1], [3.98, 3.62, 12.71], [3.98, 0.5, 12.71], [2.77, 6.17, 13.57], [0.65, 2.06, 13.62], [0.0, 0.0, 13.89], [0.0, 4.11, 13.89], [5.07, 6.17, 14.16], [2.95, 2.06, 14.21], [1.74, 4.61, 15.07], [1.74, 7.73, 15.07], [4.6, 3.62, 15.68], [4.6, 0.5, 15.68], [0.09, 6.17, 16.54], [2.21, 2.06, 16.59], [2.86, 0.0, 16.86], [2.86, 4.11, 16.86], [3.52, 6.17, 17.13], [5.63, 2.06, 17.18], [1.12, 4.61, 18.04], [1.12, 7.73, 18.04], [3.98, 3.62, 18.65], [3.98, 0.5, 18.65], [2.77, 6.17, 19.51], [0.65, 2.06, 19.56], [0.0, 0.0, 19.83], [0.0, 4.11, 19.83], [5.07, 6.17, 20.1], [2.95, 2.06, 20.15], [1.74, 4.61, 21.01], [1.74, 7.73, 21.01], [4.59, 3.63, 21.57], [4.58, 0.53, 21.58], [0.14, 6.14, 22.56], [2.32, 2.05, 22.7], [2.88, 8.17, 22.79], [2.91, 4.18, 22.75], [3.57, 6.19, 23.0], [5.66, 2.11, 23.01], [1.24, 4.6, 24.0], [1.2, 7.63, 24.15], [4.08, 3.88, 24.58], [4.01, 0.34, 24.57], [2.7, 6.05, 25.43], [0.5, 2.02, 25.22], [5.62, 0.11, 26.0], [5.61, 3.74, 26.32], [4.13, 6.32, 27.36], [2.77, 2.13, 25.47], [1.4, 6.27, 27.43], [2.47, 0.79, 27.41], [3.57, 1.81, 37.75], [2.61, 3.18, 35.56], [3.57, 1.81, 33.24], [2.63, 3.18, 30.99], [3.68, 1.86, 28.76], [4.52, 4.55, 37.75], [3.57, 5.92, 35.56], [4.52, 4.55, 33.24], [3.59, 5.91, 31.0], [4.36, 4.61, 28.68], [5.48, 7.29, 37.75], [4.52, 0.44, 35.56], [5.47, 7.29, 33.24], [4.56, 0.42, 30.98], [5.59, 7.21, 28.66], [0.71, 1.81, 37.75], [5.48, 3.18, 35.56], [0.7, 1.81, 33.24], [5.49, 3.16, 30.96], [0.83, 1.65, 28.63], [1.66, 4.55, 37.75], [0.71, 5.92, 35.56], [1.66, 4.55, 33.24], [0.73, 5.92, 31.0], [1.59, 4.55, 28.66], [2.62, 7.29, 37.75], [1.66, 0.44, 35.56], [2.61, 7.29, 33.24], [1.66, 0.44, 30.97], [2.72, 7.32, 28.7]], "largest_force_eV_per_A": 0.045}, "notes_on_the_results": {"warnings": ["The slab of LaInO₃ carries a field, by which its levels are put 0.37 eV lower at the interface than in its middle. The values are less sure for that.", "The joined cell has rearranged, moving an atom of O in LaInO₃ by 1.8 Å, and another search could end elsewhere.", "The crystals have begun to react or mix, and the values include that. These atoms have lost at least half of their shortest bonds to their own crystal, and are bonded to the other: 1 In of LaInO₃ (from O to Nb) and 3 O of LaInO₃ (from In to Nb)."]}, "run_times": ["structure search with the learned potential PET-MAD and D3 (100 atoms): 210 s on 16 vCPUs (AMD EPYC).", "r²SCAN+rVV10 potentials and edges of a bulk crystal in our DFT code (20 atoms): 13 s on 16 vCPUs (AMD EPYC).", "HSE06 band edges of a bulk crystal in our DFT code (20 atoms): 16 s on 60 vCPUs (AMD EPYC).", "r²SCAN+rVV10 relaxation of a slab in our DFT code, 3 runs (30 to 100 atoms): 26 to 153 s each on 16 vCPUs (AMD EPYC).", "r²SCAN+rVV10 single point of a slab in our DFT code, 3 runs (30 to 100 atoms): 22 to 224 s each on 16 vCPUs (AMD EPYC)."]}